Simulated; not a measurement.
{"reaction": "MoCl4 + SiH3 → MoCl3 + SiH3Cl", "what": "Abstraction in the gas: SiH3 takes Cl from Mo.", "about": "One reaction of two uncharged molecules in the gas. The first is a precursor for atomic layer or chemical vapour deposition, a fragment of one or the product of its earlier exchanges, and the other a co-reactant, etchant, by-product or radical that it may meet. Such reactions run where doses overlap, and are only analogues of those on a surface. The reaction was listed by rule, so the same pair may react faster in another way, and its molecules may never have been made. Each is taken as a monomer, though some, such as BH3 and many of Al's, dimerise. Formulas show which atoms are joined, and no multiple bonds.", "method": {"program": "PySCF 2.15.1, in Gaussian basis sets with density fitting. Elements beyond Kr have scalar-relativistic core potentials, and lighter ones no relativity.", "search": "The learned potential OrbMol-v2 searched each molecule's shapes, conformers and spins. It sought the path from random guesses with the bonds half made, and by drawing the free molecules together, and followed each saddle down on both sides. Isomers of one complex are taken to interconvert freely.", "structures": "The lowest few forms of each molecule and the lowest path's saddles were relaxed in ωB97X-D3(BJ), in def2-TZVP with def2-SVP on C and H. So were that path's intermediates, and the reactants' complex and the deepest one where the potential binds them by over 34 kJ/mol, in one whole spin. That functional also gave the harmonic vibrations (by finite differences), the dipoles, the Mayer bond orders and the Hirshfeld charges, whose free atoms are spherical, spin-restricted Hartree–Fock ones.", "energies": "Single points on those structures in def2-TZVPD, with no counterpoise correction. ωB97M-V is the main method, and each molecule has the spin that is lowest in it. Open shells are unrestricted, and so is a singlet saddle, pair's complex or molecule with a partly filled d shell, where ωB97X-D3(BJ) finds that lower. Those states were tested for stability only in that functional, from which the others start. The d⁰ molecules of Cr, Ru and Os were tested too, unless a doubt says otherwise, but are taken as open shells only where all four functionals prefer that by 8 kJ/mol or more, since exact exchange favours it. Other singlet molecules are restricted and untested. r²SCAN has no exact exchange, and usually puts barriers too low. Spin–orbit coupling is left out, but for the levels of free O, OH and halogen atoms, which are from separate first-order PBE0 runs in our DFT code.", "CCSD(T)": "On restricted Hartree–Fock orbitals with a frozen core, in def2-TZVPP, plus MP2's change on going to def2-QZVPP. It isn't extrapolated to a complete basis. Transition metals' outer s and p shells, and the d shells of Ga to Br and In to I, are correlated in these valence bases with no counterpoise correction, which overbinds their saddles and complexes (by up to 26 kJ/mol, or 39%, in a few tests in MP2).", "thermal_terms": "Ideal gases at 1 bar, of rigid rotors with unscaled harmonic vibrations, each in one conformer. The entropy of modes under about 100 cm⁻¹ is damped by Grimme's formula. All the methods share these terms.", "rates": "Transition-state theory from the free reactants over each saddle, with Eckart's tunnelling. That is in series with their meeting, as hard spheres 5 Å across, and with the products' parting, by detailed balance with such a meeting (or for a single product, with its falling apart at kT/h). They're forward rates, in the limit of high pressure, with any complex in a steady state. An error of 10 kJ/mol changes one eightfold at 300 °C. The shared entropies' error can be tenfold too, and isn't in the spread."}, "known_errors": ["Against measurements on small molecules, ωB97M-V missed three of our five marks. Its reaction enthalpies are off by 7 kJ/mol on average (8%) in 27 cases with no transition metal, which passed, and by 20 (24%) in 14 with one, which missed. Its 16 rates of abstraction are off threefold on average, which passed. Its 12 other rates are off twentyfold, and their changes between like cases by 106%, which missed. The worst are its only two of transition metals: Ti(NMe2)4 with NH3 is ten million times too slow, for no known reason, and Fe(CO)4 with H2, which changes spin, 20,000 times too fast. Its 20 activation energies are off by 7 kJ/mol (42%), which missed. In that order CCSD(T), which lacks that Ti case, is off by 6%, 16%, elevenfold, eightfold and 21%. Four more cases have no calculated rate. Nearly all the rates are of silanes and germanes, and none is of Mo, W, Ru, Rh or Ir, nor of an exchange between centres, a silylation, an addition to an oxo or a transfer of O.", "In 47 random cases with a rate, most of them small, a separate search from other random starts gave one over ten times higher in 1 (2%), by 300,000 times, and over ten times lower in 2.", "DFT refines only the potential's lowest saddle for a stage, unless that fails. "], "molecules": {"MoCl4": {"spin": "triplet", "other_spins_over_it_kJ_mol": {"singlet, as one determinant that mixes spins (⟨S²⟩ is 1.00 in ωB97M-V), so the pure spin's gap can be twice this": {"ωB97M-V": 33.9, "PW6B95-D3(BJ)": 32.3, "PBE0-D3(BJ)": 35.2, "r²SCAN-D4": 42.2}}, "reacting_bonds": ["Mo–Cl 2.22 Å, order 1.12"], "charges_e": ["Mo +0.61"], "dipole_D": 0.01, "symmetry_number": 12}, "SiH3": {"spin": "doublet", "dipole_D": 0.01, "symmetry_number": 3}, "MoCl3": {"spin": "quartet", "charges_e": ["Mo +0.56"], "dipole_D": 0.0, "symmetry_number": 6}, "SiH3Cl": {"spin": "singlet", "reacting_bonds": ["Si–Cl 2.05 Å, order 1.13"], "charges_e": ["Si +0.34"], "dipole_D": 1.34, "symmetry_number": 3}}, "reaction_enthalpy_at_298_K_kJ_mol": {"ωB97M-V": -140.9, "PW6B95-D3(BJ)": -115.6, "PBE0-D3(BJ)": -112.5, "r²SCAN-D4": -92.6, "CCSD(T)": -129.4, "range": "48.3 kJ/mol, 41% of their mean size", "signs": "agree"}, "of_which_zero_point_kJ_mol": 9.3, "reaction_entropy_at_298_K_J_mol_K": 6.6, "ωB97M-V_reaction_free_energy_at_1_bar_kJ_mol": {"100 °C": -143.5, "200 °C": -144.3, "300 °C": -145.0, "400 °C": -145.7}, "paths": [{"whole_spin": "quartet", "tries": 192, "path": "The lowest found. A lower one may exist.", "stages": [{"saddle_between": "the reactants' complex and the products' complex, by descents in DFT", "imaginary_mode_cm-1": "152i", "enthalpy_over_the_free_reactants_at_298_K_kJ_mol": {"ωB97M-V": -54.7, "PW6B95-D3(BJ)": -50.5, "PBE0-D3(BJ)": -46.1, "r²SCAN-D4": -31.2, "CCSD(T)": -42.2, "range": "23.5 kJ/mol, 52% of their mean size", "signs": "agree"}, "of_which_zero_point_kJ_mol": 12.1, "entropy_at_298_K_J_mol_K": -154.4, "parting": ["Mo–Cl 2.32 Å, order 0.80"], "forming": ["Si–Cl 2.48 Å, order 0.45"], "other_bonds_between_the_two": ["Mo–Si 2.75 Å, order 0.43"], "charge_on_the_first_reactants_atoms_e": -0.08, "spin_on_them": 2.75, "structure_Å": "Mo 0.00 0.00 0.00; Cl 2.17 -0.69 0.46; Cl -1.89 -1.16 0.54; Cl -0.01 0.03 -2.26; Cl -0.15 1.90 1.22; Si 2.20 1.50 -0.71; H 3.04 0.88 -1.75; H 2.96 2.05 0.42; H 1.32 2.53 -1.30"}], "lowest_complexes_found": [{"what": "the products' complex", "enthalpy_over_the_free_reactants_at_298_K_kJ_mol": {"ωB97M-V": -159.7, "PW6B95-D3(BJ)": -133.0, "PBE0-D3(BJ)": -128.3, "r²SCAN-D4": -104.6, "range": "55.1 kJ/mol, 42% of their mean size", "signs": "agree"}, "entropy_at_298_K_J_mol_K": -117.7, "parting": ["Mo–Cl 2.94 Å, order 0.20"], "forming": ["Si–Cl 2.08 Å, order 1.01"], "charge_on_the_first_reactants_atoms_e": -0.16, "spin_on_them": 2.98}, {"what": "the reactants' complex", "enthalpy_over_the_free_reactants_at_298_K_kJ_mol": {"ωB97M-V": -58.8, "PW6B95-D3(BJ)": -62.5, "PBE0-D3(BJ)": -60.0, "r²SCAN-D4": -49.3, "range": "13.2 kJ/mol, 23% of their mean size", "signs": "agree"}, "entropy_at_298_K_J_mol_K": -148.3, "parting": ["Mo–Cl 2.25 Å, order 1.05"], "forming": ["Si–Cl 3.05 Å, order 0.08"], "other_bonds_between_the_two": ["Mo–Si 2.72 Å, order 0.47"], "charge_on_the_first_reactants_atoms_e": -0.08, "spin_on_them": 2.54}]}], "rates": {"°C": [100, 200, 300, 400], "log10_rate_constant_cm3_per_molecule_and_s": {"ωB97M-V": [-9.4, -9.4, -9.6, -10.0], "PW6B95-D3(BJ)": [-9.4, -9.4, -9.8, -10.3], "PBE0-D3(BJ)": [-9.4, -9.6, -10.1, -10.6], "r²SCAN-D4": [-10.2, -10.9, -11.4, -11.7], "CCSD(T)": [-9.4, -9.9, -10.4, -10.9], "range": [0.8, 1.5, 1.8, 1.7]}, "ωB97M-V_log10_chance_per_collision": [0.0, 0.0, -0.3, -0.7], "ωB97M-V_limited_at_300_°C_by": "the reactants' meeting, so this is only a ceiling, and the need to line up can make the real rate far lower", "ωB97M-V_tunnelling_factor_at_the_highest_saddle": [1.0, 1.0, 1.0, 1.0]}, "doubts": ["Some of these results are doubtful; see the notes after them."], "notes_on_the_results": {"doubts": ["Its highest saddle lies below the free reactants in electronic energy, where transition-state theory overstates the rate. No barrier was sought on the way into the complex before it."]}, "run_times": ["search over shapes, conformers and spins, with the learned potential OrbMol-v2, 4 runs (4 to 5 atoms): 12 to 18 s each on 4 vCPUs (AMD EPYC).", "ωB97X-D3(BJ) relaxations and vibrations, and single points in four functionals, in PySCF, 2 runs (4 to 5 atoms): 840 to 1,090 s each on 16 vCPUs (AMD EPYC).", "ωB97X-D3(BJ) relaxations and vibrations, and single points in four functionals, in PySCF, 2 runs (4 to 5 atoms): 22 to 37 s each on 4 vCPUs (AMD EPYC).", "search for a reaction's path, with the learned potential OrbMol-v2, 2 runs (9 atoms): 115 to 130 s each on 16 vCPUs (AMD EPYC, Intel Xeon).", "ωB97X-D3(BJ) saddle search and vibrations, and single points in four functionals, in PySCF (9 atoms): 2,463 s on 8 vCPUs (AMD EPYC).", "ωB97X-D3(BJ) relaxation of a complex, its vibrations, and single points in four functionals, in PySCF, 2 runs (9 atoms): 1,195 to 1,210 s each on 8 vCPUs (AMD EPYC).", "CCSD(T) in a triple-zeta basis, and MP2 in that and a quadruple-zeta one, in PySCF, 2 runs (5 to 9 atoms): 1,144 to 8,725 s each on 16 vCPUs (AMD EPYC, Intel Xeon).", "CCSD(T) in a triple-zeta basis, and MP2 in that and a quadruple-zeta one, in PySCF, 2 runs (4 to 5 atoms): 16 to 24 s each on 4 vCPUs (AMD EPYC).", "CCSD(T) in a triple-zeta basis, and MP2 in that and a quadruple-zeta one, in PySCF (4 atoms): 659 s on 8 vCPUs (AMD EPYC)."]}